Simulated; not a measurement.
{"series": "Adsorption of SiH4 on the hydroxylated (100) faces of Si and Ge, beyond DFT", "what_changes": "the share of Ge", "about": "These values are gathered from the members' own records, and the series may have further members that aren't given here. A pair of members is compared in the methods that have both. The methods disagree on it if two put it in opposite orders, each by more than any stated margin, and it's otherwise too close to tell if one is within that margin. Signs are counted likewise. A percentage is null where the mean size is within the margin. Agreement between methods doesn't show that they're right.", "quantities": [{"quantity": "adsorption energy, in eV", "methods_and_checks": ["Plane-wave PAW DFT, with one adsorbate in a periodic slab's cell. A learned potential proposed the poses, r²SCAN+rVV10 relaxed the best, and the other functionals took its lowest structure, which they relaxed again on metals and left as it was elsewhere, so another form may be lower in them. Each value is for the lowest structure found in which the adsorbate stays whole, counted from the clean slab and the free adsorbate, and is negative for binding. A member that reacted in every start, or in effect in its lowest structure, is missing. Reactions weren't searched for and no barrier was calculated, so a member with no remark on a lower product may be only metastable too. Members can also differ in their cell, as each one's coverage shows, and unlike surfaces in their slab's thickness and in how fully they're ended. The methods beyond DFT are single points on r²SCAN+rVV10's structures. The RPA takes the whole slab and PBEsol's orbitals, and rSE adds renormalised single excitations. A CCSD(T)-corrected value is RPA+rSE's on the slab, or failing that r²SCAN+rVV10's, plus CCSD(T)'s difference from it on a capped cluster."], "members": [{"member": "Si(100)-(2×1), with one OH and one H on each dimer, and every OH on the same side of the row", "note": "0.8 per nm²; no bond to the surface; counted from a metastable form of the clean slab; in r²SCAN+rVV10 its class is unchecked against measurements; in CCSD(T) its class is unchecked against measurements", "CCSD(T)-corrected": -0.25, "RPA+rSE": -0.28, "RPA": -0.18, "r²SCAN+rVV10": -0.26, "rev-vdW-DF2": -0.25, "RPBE-D3": -0.22, "HSE06-D3": -0.33, "ωB97M-V": -0.32}, {"member": "Si₀.₅Ge₀.₅(100), with OH on each dimer's Si and H on its Ge, on alternate sides of the row", "note": "0.8 per nm²; no bond to the surface; in r²SCAN+rVV10 its class is unchecked against measurements; in RPA+rSE its class is unchecked against measurements", "RPA+rSE": -0.31, "RPA": -0.22, "r²SCAN+rVV10": -0.29, "rev-vdW-DF2": -0.27, "RPBE-D3": -0.24, "HSE06-D3": -0.37, "ωB97M-V": -0.35}, {"member": "Ge(100)-(2×1), with one OH and one H on each dimer, and every OH on the same side of the row", "note": "0.8 per nm²; no bond to the surface; in r²SCAN+rVV10 its class is unchecked against measurements; in RPA+rSE its class is unchecked against measurements", "RPA+rSE": -0.34, "RPA": -0.23, "r²SCAN+rVV10": -0.31, "rev-vdW-DF2": -0.28, "RPBE-D3": -0.26, "HSE06-D3": -0.37, "ωB97M-V": -0.35}], "agreement": {"margin": 0.05, "all methods": {"on_each_member's_sign": {"agree": 3, "disagree": 0}, "on_each_pair's_order": {"agree": 0, "disagree": 0, "too_close_to_tell": 3}}, "RPA against RPA+rSE": {"on_each_member's_sign": {"agree": 3, "disagree": 0}, "on_each_pair's_order": {"agree": 0, "disagree": 0, "too_close_to_tell": 3}, "mean_difference": 0.1, "mean_absolute_difference_as_percent_of_the_mean_size": 32.3, "mean_absolute_difference_in_changes_between_members_as_percent_of_their_mean_size": null}, "r²SCAN+rVV10 against RPA+rSE": {"on_each_member's_sign": {"agree": 3, "disagree": 0}, "on_each_pair's_order": {"agree": 0, "disagree": 0, "too_close_to_tell": 3}, "mean_difference": 0.0233, "mean_absolute_difference_as_percent_of_the_mean_size": 7.5, "mean_absolute_difference_in_changes_between_members_as_percent_of_their_mean_size": null}, "rev-vdW-DF2 against RPA+rSE": {"on_each_member's_sign": {"agree": 3, "disagree": 0}, "on_each_pair's_order": {"agree": 0, "disagree": 0, "too_close_to_tell": 3}, "mean_difference": 0.0433, "mean_absolute_difference_as_percent_of_the_mean_size": 14.0, "mean_absolute_difference_in_changes_between_members_as_percent_of_their_mean_size": null}, "RPBE-D3 against RPA+rSE": {"on_each_member's_sign": {"agree": 3, "disagree": 0}, "on_each_pair's_order": {"agree": 0, "disagree": 0, "too_close_to_tell": 3}, "mean_difference": 0.07, "mean_absolute_difference_as_percent_of_the_mean_size": 22.6, "mean_absolute_difference_in_changes_between_members_as_percent_of_their_mean_size": null}, "HSE06-D3 against RPA+rSE": {"on_each_member's_sign": {"agree": 3, "disagree": 0}, "on_each_pair's_order": {"agree": 0, "disagree": 0, "too_close_to_tell": 3}, "mean_difference": -0.0467, "mean_absolute_difference_as_percent_of_the_mean_size": 15.1, "mean_absolute_difference_in_changes_between_members_as_percent_of_their_mean_size": null}, "ωB97M-V against RPA+rSE": {"on_each_member's_sign": {"agree": 3, "disagree": 0}, "on_each_pair's_order": {"agree": 0, "disagree": 0, "too_close_to_tell": 3}, "mean_difference": -0.03, "mean_absolute_difference_as_percent_of_the_mean_size": 9.7, "mean_absolute_difference_in_changes_between_members_as_percent_of_their_mean_size": null}}}]}